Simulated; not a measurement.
{"material": "Pn-3m Ag₂O(110) on Fd-3m Si(110)", "family": "junctions of semiconductors and insulators", "design": {"substrate": "Si", "film": "Ag2O", "fit": 1}, "method": "One abrupt interface between two stoichiometric slabs in vacuum, at 0 K, with the film strained to the substrate. Indices are on the axes of each space group's standard setting. Each crystal was relaxed beforehand in r²SCAN+rVV10 in VASP. The learned potential PET-MAD ranked its faces and endings, and with D3 chose the arrangement, and but for magnetic metals and some other magnets set the film's thinning and inner displacements and each slab's far face, which DFT holds as they are. r²SCAN+rVV10 in our DFT code (PAW, 480 eV, dipole correction) relaxed up to 6 Å on each side of the interface, and the same atoms of each slab alone, for up to three pairs of endings. The values are those of the pair with the highest work of separation less the cost of its two cuts, which is the potential's less what the bare slabs gain in DFT. Band edges are those of the unstrained bulk crystals in HSE06, plus any spin–orbit shift from r²SCAN in VASP, lined up by the atoms' potentials in each slab's middle, and followed to the interface along any field there.", "check_against_measurements": {"summary": "The valence offsets were compared with published measurements on 103 pairs, whatever face was measured, and the conduction offsets on 40, many of them derived from measured gaps. They were 0.91 and 0.93 eV off (root mean square). Half of the valence offsets were within 0.38 eV, but 19 missed by over 1 eV, and the worst by 3.9 eV. Sorted afterwards, those with a face that is said to be made neutral by a partly filled plane, or with a warning of a field, did no better than predicting no change, and those with a gap of over 6 eV were about 1.2 eV off. The work and the dipole are unchecked. About a fifth of the library was added after this comparison: most of its magnets, ordered alloys and semimetals, every crystal of over 24 atoms, and those with Pr, Nd or a noble gas.", "properties": {"valence offset": {"bar": "missed, with a mean error in a change of 0.92 eV, against a bar of 0.35 and 1.76 for predicting no change", "least_change_taken_as_resolved": "0.95 eV"}, "conduction offset": {"bar": "missed, with a mean error in a change of 0.70 eV, against a bar of 0.35 and 1.42 for predicting no change", "least_change_taken_as_resolved": "0.95 eV"}}}, "known_limit": "Our DFT code often warns that a k-mesh, which is shifted off Γ, lacks the crystal's symmetry. For 107 bulk crystals with that warning, the HSE06 gaps were within 0.1 eV of VASP's. Its effect on the slabs is untested.", "warnings": ["Nothing tests how far the two crystals would react in time, or whether this interface could be grown. Other faces, endings or oxygen contents can give very different values."], "caution": "Some of these results are doubtful; see the notes after them.", "substrate": {"formula": "Si", "space_group": "Fd-3m", "lattice_lengths_A": [5.431, 5.431, 5.431], "face": "(110)", "cells_in_the_ending": 1, "outer_planes_before_relaxing": "Si₂, Si₂ at 1.9 Å", "hse06_gap_eV": 1.12, "r2scan_rvv10_gap_without_spin_orbit_coupling_eV": 0.72, "spin_orbit_coupling_included": false, "bare_ionisation_energy_eV": 5.51, "bare_electron_affinity_eV": 4.39}, "film": {"formula": "Ag2O", "space_group": "Pn-3m", "lattice_lengths_A": [4.729, 4.729, 4.729], "face": "(110)", "cells_in_the_ending": 1, "outer_planes_before_relaxing": "Ag, Ag₂O₂ at 1.7 Å (the cut goes through a plane of Ag₂, and leaves it partly filled, with Ag)", "on_the_relaxed_bare_face": "each element's outermost atom lies at a depth of 0.0 Å for Ag and 0.3 Å for O", "note": "The lattice lengths are the unstrained crystal's, and the bare levels the strained film's.", "hse06_gap_eV": 1.03, "r2scan_rvv10_gap_without_spin_orbit_coupling_eV": 0.24, "spin_orbit_coupling_included": true, "bare_ionisation_energy_eV": 5.52, "bare_electron_affinity_eV": 4.49}, "fit": "2 cells of Ag₂O(110) on 3 of Si(110), with [1-10] along [1-1-2], in 62.6 Å² and 162 atoms; the film is strained by −0.5% and −0.5% in the plane and +1.1% along its normal", "values": {"valence_offset_eV": -0.58, "conduction_offset_eV": -0.66, "work_of_separation_J_per_m2": 3.14, "shortest_distance_across_A": 1.65, "interface_dipole_eV": -0.57, "alignment": "staggered (type II), with the lower conduction edge in Ag₂O and the higher valence edge in Si"}, "standard_errors": {"valence_offset_eV": 0.2, "conduction_offset_eV": 0.2, "interface_dipole_eV": 0.2}, "definitions": {"valence_offset_eV": "The film's valence edge less the substrate's.", "conduction_offset_eV": "The film's conduction edge less the substrate's.", "work_of_separation_J_per_m2": "The energy to part the interface into two relaxed slabs, with the film still strained.", "shortest_distance_across_A": "The shortest distance between an atom of the substrate and one of the film.", "interface_dipole_eV": "How far joining raises the film's levels against the substrate's, from where a common vacuum level puts them.", "standard_errors": "Rough allowances for tied endings, a field in a slab, charge in r²SCAN's bands or a semimetal's gap on the k-mesh. They aren't statistical, and leave out the method's own error."}, "search": ["the learned potential PET-MAD, with D3's dispersion, relaxed 32 placings, and has a work of separation of 3.14 J/m² for this one", "Si ends, before relaxing and in one cell of its face, in Si₂, Si₂ at 1.9 Å", "Ag₂O ends, before relaxing and in one cell of its face, in Ag, Ag₂O₂ at 1.7 Å (the cut goes through a plane of Ag₂, and leaves it partly filled, with Ag)", "the far face of Si, away from the interface, is capped with hydrogen, which the count of atoms includes"], "other_endings": [], "bonding": "shortest distance across 1.65 Å (O–Si, the film's atom first); contacts within 1.17 times their covalent radii and 0.7 Å of both atoms' shortest: O–Si 4.8 per nm² at 1.65–1.67 Å, Ag–Si 9.6 per nm² at 2.38–2.94 Å", "structure": {"cell_A": [[3.84, 5.431, 0.0], [-7.681, 5.431, 0.0], [0.0, 0.0, 60.48]], "symbols": "Si Si Si Si Si Si Si Si Si Si Si Si Si Si Si Si Si Si Si Si Si Si Si Si H H Si Si Si Si Si Si Si Si Si Si Si Si Si Si Si Si Si Si Si Si Si Si Si Si H H Si Si Si Si Si Si Si Si Si Si Si Si Si Si Si Si Si Si Si Si Si Si Si Si H H Ag Ag Ag O O Ag Ag Ag Ag O O Ag Ag Ag Ag O O Ag Ag Ag Ag O O Ag Ag Ag Ag O O Ag Ag Ag Ag O O Ag Ag Ag Ag O O Ag Ag Ag Ag O O Ag Ag Ag Ag O O Ag Ag Ag Ag O O Ag Ag Ag Ag O O Ag Ag Ag Ag O O Ag Ag Ag Ag O O Ag Ag Ag Ag O O Ag", "substrate_atoms": 78, "positions_from_the_learned_potential_A": [[-3.83, 6.79, 8.8], [-1.91, 5.45, 8.8], [-5.75, 4.08, 10.69], [-3.83, 8.15, 10.7], [-3.84, 6.79, 12.61], [-1.92, 5.44, 12.61], [-1.92, 9.5, 14.52], [-3.84, 8.15, 14.52], [-3.84, 6.79, 16.44], [-1.92, 5.43, 16.44], [-5.76, 4.07, 18.36], [-3.84, 8.15, 18.36], [-3.84, 6.79, 20.28], [-1.92, 5.43, 20.28], [-1.92, 9.5, 22.2], [-3.84, 8.15, 22.2], [-3.84, 6.79, 24.12], [-1.92, 5.43, 24.12], [-1.91, 9.49, 26.02], [-3.84, 8.15, 26.04], [-3.84, 6.8, 27.96], [-1.93, 5.42, 28.0], [-5.76, 4.19, 29.93], [-3.86, 8.23, 29.86], [-3.83, 7.65, 7.58], [-1.91, 4.58, 7.58], [0.01, 1.35, 8.8], [-5.75, 5.45, 8.8], [1.93, 4.08, 10.69], [0.01, 2.72, 10.7], [0.0, 1.36, 12.61], [-5.76, 5.44, 12.61], [1.92, 4.07, 14.52], [0.0, 2.72, 14.52], [0.0, 1.36, 16.44], [-5.76, 5.43, 16.44], [1.92, 4.07, 18.36], [0.0, 2.72, 18.36], [-0.0, 1.36, 20.28], [-5.76, 5.43, 20.28], [1.92, 4.07, 22.2], [0.0, 2.72, 22.2], [0.0, 1.36, 24.12], [-5.76, 5.43, 24.12], [1.91, 4.06, 26.02], [-0.0, 2.71, 26.04], [0.02, 1.28, 27.9], [-5.73, 5.4, 27.94], [1.82, 4.07, 29.79], [0.01, 2.64, 29.8], [0.01, 2.22, 7.58], [-5.75, 4.58, 7.58], [0.01, 6.79, 8.8], [1.93, 5.45, 8.8], [-1.91, 4.08, 10.69], [-3.83, 2.72, 10.7], [0.0, 6.79, 12.61], [1.92, 5.44, 12.61], [-1.92, 4.07, 14.52], [0.0, 8.15, 14.52], [-0.0, 6.79, 16.44], [1.92, 5.43, 16.44], [-1.92, 4.07, 18.36], [-3.84, 2.72, 18.36], [-0.0, 6.79, 20.28], [1.92, 5.43, 20.28], [-1.92, 4.07, 22.2], [-3.84, 2.72, 22.2], [0.0, 6.79, 24.12], [1.92, 5.43, 24.12], [-1.93, 4.07, 26.06], [-0.0, 8.12, 26.07], [-0.03, 6.8, 28.03], [1.89, 5.44, 27.92], [-1.9, 3.96, 29.87], [-0.06, 8.16, 30.01], [0.01, 7.65, 7.58], [1.93, 4.58, 7.58], [1.75, 5.4, 52.9], [-2.43, 2.42, 51.91], [-0.68, 4.89, 51.92], [-4.27, 9.65, 52.21], [-0.46, 2.88, 52.12], [0.48, 2.22, 50.44], [2.65, 4.74, 50.3], [-0.4, 4.86, 48.72], [-2.31, 2.16, 48.72], [-6.21, 6.94, 48.76], [1.56, 5.52, 48.71], [2.49, 4.85, 47.02], [0.58, 2.13, 47.02], [-2.3, 2.13, 45.33], [-0.39, 4.85, 45.33], [-4.24, 9.61, 45.33], [-0.37, 2.8, 45.33], [0.57, 2.13, 43.64], [2.5, 4.85, 43.64], [-0.38, 4.84, 41.95], [-2.31, 2.14, 41.95], [-6.16, 6.9, 41.95], [1.55, 5.52, 41.95], [2.49, 4.85, 40.26], [0.58, 2.13, 40.25], [-2.3, 2.13, 38.57], [-0.39, 4.85, 38.57], [-4.24, 9.61, 38.57], [-0.37, 2.8, 38.57], [0.57, 2.13, 36.88], [2.5, 4.85, 36.87], [-0.55, 4.8, 35.0], [-2.59, 2.23, 35.33], [-6.08, 7.09, 35.19], [1.32, 5.6, 35.34], [2.96, 5.35, 34.09], [1.06, 2.86, 33.43], [-1.7, 2.51, 32.75], [0.59, 5.16, 31.95], [-6.82, 4.87, 33.06], [0.06, 1.91, 31.27], [3.25, 5.17, 31.32], [-2.09, 8.12, 52.9], [-6.27, 5.14, 51.91], [-4.52, 7.61, 51.92], [-0.43, 6.94, 52.21], [-4.3, 5.6, 52.12], [-3.36, 4.93, 50.44], [-1.19, 7.45, 50.3], [-4.24, 7.58, 48.72], [-6.15, 4.87, 48.72], [-2.37, 4.22, 48.76], [-2.28, 8.24, 48.71], [-1.35, 7.56, 47.02], [-3.26, 4.85, 47.02], [-6.15, 4.84, 45.33], [-4.23, 7.57, 45.33], [-0.4, 6.9, 45.33], [-4.21, 5.52, 45.33], [-3.27, 4.85, 43.64], [-1.34, 7.56, 43.64], [-4.22, 7.56, 41.95], [-6.15, 4.85, 41.95], [-2.32, 4.18, 41.95], [-2.29, 8.23, 41.95], [-1.35, 7.56, 40.26], [-3.26, 4.85, 40.25], [-6.15, 4.84, 38.57], [-4.23, 7.57, 38.57], [-0.4, 6.9, 38.57], [-4.21, 5.52, 38.57], [-3.27, 4.85, 36.88], [-1.34, 7.56, 36.87], [-4.11, 7.73, 35.45], [-5.91, 4.97, 35.32], [-2.54, 4.25, 35.0], [-2.09, 8.27, 35.11], [-1.06, 7.73, 33.32], [-3.59, 5.59, 33.65], [-5.45, 6.03, 31.67], [-3.86, 8.24, 32.7], [-0.04, 7.36, 31.45], [-1.64, 4.59, 31.38], [-2.8, 6.4, 31.09]], "relaxed_positions_A": [[-3.83, 6.79, 8.8], [-1.91, 5.45, 8.8], [-5.75, 4.08, 10.69], [-3.83, 8.15, 10.7], [-3.84, 6.79, 12.61], [-1.92, 5.44, 12.61], [-1.92, 9.5, 14.52], [-3.84, 8.15, 14.52], [-3.84, 6.79, 16.44], [-1.92, 5.43, 16.44], [-5.76, 4.07, 18.36], [-3.84, 8.15, 18.36], [-3.84, 6.79, 20.28], [-1.92, 5.43, 20.28], [-1.92, 9.5, 22.2], [-3.84, 8.15, 22.2], [-3.84, 6.79, 24.12], [-1.92, 5.43, 24.12], [-1.9, 9.49, 26.02], [-3.83, 8.15, 26.05], [-3.82, 6.79, 27.97], [-1.91, 5.41, 28.02], [-5.73, 4.18, 29.92], [-3.86, 8.27, 29.84], [-3.83, 7.65, 7.58], [-1.91, 4.58, 7.58], [0.01, 1.35, 8.8], [-5.75, 5.45, 8.8], [1.93, 4.08, 10.69], [0.01, 2.72, 10.7], [0.0, 1.36, 12.61], [-5.76, 5.44, 12.61], [1.92, 4.07, 14.52], [0.0, 2.72, 14.52], [0.0, 1.36, 16.44], [-5.76, 5.43, 16.44], [1.92, 4.07, 18.36], [0.0, 2.72, 18.36], [0.0, 1.36, 20.28], [-5.76, 5.43, 20.28], [1.92, 4.07, 22.2], [0.0, 2.72, 22.2], [0.0, 1.36, 24.12], [-5.76, 5.43, 24.12], [1.92, 4.06, 26.03], [-0.0, 2.71, 26.05], [0.03, 1.3, 27.92], [-5.73, 5.4, 27.94], [1.83, 4.08, 29.79], [0.02, 2.64, 29.83], [0.01, 2.22, 7.58], [-5.75, 4.58, 7.58], [0.01, 6.79, 8.8], [1.93, 5.45, 8.8], [-1.91, 4.08, 10.69], [-3.83, 2.72, 10.7], [0.0, 6.79, 12.61], [1.92, 5.44, 12.61], [-1.92, 4.07, 14.52], [0.0, 8.15, 14.52], [0.0, 6.79, 16.44], [1.92, 5.43, 16.44], [-1.92, 4.07, 18.36], [-3.84, 2.72, 18.36], [0.0, 6.79, 20.28], [1.92, 5.43, 20.28], [-1.92, 4.07, 22.2], [-3.84, 2.72, 22.2], [0.0, 6.79, 24.12], [1.92, 5.43, 24.12], [-1.92, 4.07, 26.07], [0.0, 8.13, 26.07], [-0.02, 6.8, 28.02], [1.9, 5.45, 27.91], [-1.9, 3.95, 29.91], [-0.05, 8.15, 29.98], [0.01, 7.65, 7.58], [1.93, 4.58, 7.58], [1.74, 5.42, 52.88], [-2.44, 2.44, 51.89], [-0.69, 4.91, 51.9], [-4.28, 9.67, 52.19], [-0.47, 2.9, 52.1], [0.47, 2.24, 50.42], [2.64, 4.76, 50.28], [-0.41, 4.88, 48.7], [-2.32, 2.18, 48.7], [-6.21, 6.96, 48.74], [1.55, 5.55, 48.69], [2.48, 4.87, 47.0], [0.57, 2.15, 47.0], [-2.31, 2.15, 45.31], [-0.39, 4.87, 45.31], [-4.25, 9.64, 45.31], [-0.38, 2.82, 45.31], [0.56, 2.15, 43.62], [2.49, 4.87, 43.62], [-0.39, 4.87, 41.93], [-2.31, 2.16, 41.93], [-6.17, 6.92, 41.93], [1.54, 5.54, 41.93], [2.48, 4.87, 40.24], [0.57, 2.15, 40.23], [-2.31, 2.15, 38.55], [-0.39, 4.87, 38.55], [-4.25, 9.64, 38.55], [-0.38, 2.82, 38.55], [0.56, 2.15, 36.86], [2.49, 4.87, 36.85], [-0.56, 4.81, 34.97], [-2.59, 2.26, 35.3], [-6.07, 7.14, 35.18], [1.28, 5.64, 35.35], [2.97, 5.4, 34.13], [1.0, 2.8, 33.37], [-1.79, 2.46, 32.7], [0.5, 5.11, 31.93], [-6.84, 4.92, 33.06], [0.12, 1.91, 31.31], [3.13, 5.24, 31.4], [-2.1, 8.14, 52.88], [-6.28, 5.16, 51.89], [-4.53, 7.63, 51.9], [-0.44, 6.96, 52.19], [-4.31, 5.62, 52.1], [-3.37, 4.95, 50.42], [-1.2, 7.48, 50.28], [-4.25, 7.6, 48.7], [-6.16, 4.9, 48.7], [-2.37, 4.24, 48.74], [-2.29, 8.26, 48.69], [-1.36, 7.59, 47.0], [-3.27, 4.87, 47.0], [-6.15, 4.87, 45.31], [-4.23, 7.59, 45.31], [-0.41, 6.92, 45.31], [-4.22, 5.54, 45.31], [-3.28, 4.87, 43.62], [-1.35, 7.59, 43.62], [-4.23, 7.58, 41.93], [-6.15, 4.87, 41.93], [-2.33, 4.2, 41.93], [-2.3, 8.26, 41.93], [-1.36, 7.59, 40.24], [-3.27, 4.87, 40.23], [-6.15, 4.87, 38.55], [-4.23, 7.59, 38.55], [-0.41, 6.92, 38.55], [-4.22, 5.54, 38.55], [-3.28, 4.87, 36.86], [-1.35, 7.59, 36.85], [-4.1, 7.76, 35.39], [-5.85, 5.01, 35.29], [-2.56, 4.29, 34.97], [-2.09, 8.31, 35.1], [-1.05, 7.85, 33.28], [-3.55, 5.62, 33.57], [-5.45, 6.03, 31.63], [-3.89, 8.29, 32.65], [-0.1, 7.31, 31.41], [-1.72, 4.59, 31.45], [-2.78, 6.45, 31.04]], "largest_force_eV_per_A": 0.036}, "notes_on_the_results": {"warnings": ["Alone, the slab of Si has states deep in its gap, as a face that isn't fully reconstructed does. Its bare levels, the dipole and the work may therefore be far from a real surface's, and so may the line-up where the crystals hardly bond.", "Ag₂O's bare levels, and so the dipole, are those of its partly filled plane, and may be far from a real surface's. So may the line-up, where the crystals hardly bond.", "In r²SCAN's narrower gaps the two crystals' bands overlap, so charge that passes between them may make the offsets too small.", "The joined cell has rearranged, moving an atom of O in Ag₂O by 2.7 Å, and another search could end elsewhere.", "The crystals have begun to react or mix, and the values include that. These atoms have lost at least half of their shortest bonds to their own crystal, and are bonded to the other: 1 Ag of Ag₂O (from O to Si).", "Alone, the slab of Ag₂O has rearranged, moving an atom of Ag by 2.1 Å. Its bare levels are that slab's, and the work is measured against it."]}, "run_times": ["structure search with the learned potential PET-MAD and D3 (162 atoms): 409 s on 16 vCPUs (Intel Xeon).", "r²SCAN+rVV10 potentials and edges of a bulk crystal in our DFT code, 2 runs (2 to 6 atoms): 4 to 5 s each on 16 vCPUs (AMD EPYC, Intel Xeon).", "HSE06 band edges of a bulk crystal in our DFT code, 2 runs (2 to 6 atoms): 6 s each on 16 vCPUs (AMD EPYC, Intel Xeon).", "r²SCAN+rVV10 relaxation of a slab in our DFT code, 3 runs (78 to 162 atoms): 67 to 762 s each on 16 vCPUs (AMD EPYC, Intel Xeon).", "r²SCAN+rVV10 single point of a slab in our DFT code, 3 runs (78 to 162 atoms): 18 to 187 s each on 16 vCPUs (AMD EPYC, Intel Xeon)."]}